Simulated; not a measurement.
{"formula": "La2AlSi2", "space_group": "Pbam", "property": "Bader charges", "method": {"name": "r²SCAN, with Bader's analysis of the density", "program": "our DFT code", "known_error": "In our tests on over 100 crystals, our DFT code's and VASP's mean charges of an element differed by 0.01 e in the median, and by about 0.3 e at most, in perchlorates, where our DFT code's match a calculation with all the electrons."}, "notes": ["Sites are numbered by element in the order of the structure's list, and are given only where an element's atoms differ by 0.05 e or more.", "A Bader charge is not an oxidation state: in a salt it's usually smaller, and in an alloy it also counts how the atoms share the space.", "Our own script averages the atoms' charges, and gives any maximum of the density on a bond between two like atoms of a non-metal or metalloid to those atoms.", "Electrons between the atoms, as in an electride, count as an atom's unless the density has a maximum there."], "caution": "The crystal's structure or ground state is in some doubt; see the notes after the results.", "values": {"mean_charges_e": {"La": 1.29, "Al": -0.08, "Si": -1.25}, "charges_of_unlike_sites_e": {"Si1": -1.1, "Si2": -1.39}, "mean_basin_volumes_Å3": {"La": 23.6, "Al": 24.5, "Si": 24.6}}, "structure": {"cell": {"a": 7.298, "b": 14.616, "c": 4.532}, "sites": [["La", "4g", 0.1021, 0.2181, 0], ["La", "4g", 0.2388, 0.4671, 0], ["Al", "4h", 0.0771, 0.6333, 0.5], ["Si", "4h", 0.054, 0.0767, 0.5], ["Si", "4h", 0.1927, 0.8144, 0.5]], "relaxed_in": "r²SCAN", "starting_structure": "a guess, made by putting other elements into another crystal's structure, and relaxing or resizing it with learned potentials"}, "ground_state": {"method": "r²SCAN", "program": "our DFT code", "energy_above_hull_meV_per_atom": 98, "magnetic_order": "none"}, "notes_on_the_results": {"notes": ["The remaining notes are on the crystal's structure and ground state.", "Another structure of this formula, one built by analogy with a form of Y₂AlSi₂, in space group Immm, lies 10 meV per atom below the crystal."]}, "run_times": {"this_property": ["Our DFT code, r²SCAN single point with Bader charges (20 atoms, 210 k-points): 17 s on 16 vCPUs (AMD EPYC)."]}}